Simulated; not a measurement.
{"series": "Adsorption of oxidants on bare hexagonal La₂O₃(0001)", "what_changes": "the oxidant", "about": "These values are gathered from the members' own records, and the series may have further members that aren't given here. A pair of members is compared in the methods that have both. The methods disagree on it if two put it in opposite orders, each by more than any stated margin, and it's otherwise too close to tell if one is within that margin. Signs are counted likewise. A percentage is null where the mean size is within the margin. Agreement between methods doesn't show that they're right.", "quantities": [{"quantity": "adsorption energy, in eV", "methods_and_checks": ["Plane-wave PAW DFT, with one adsorbate in a periodic slab's cell. A learned potential proposed the poses, r²SCAN+rVV10 relaxed the best, and the other functionals took its lowest structure, which they relaxed again on metals and left as it was elsewhere, so another form may be lower in them. Each value is for the lowest structure found in which the adsorbate stays whole, counted from the clean slab and the free adsorbate, and is negative for binding. A member that reacted in every start, or in effect in its lowest structure, is missing. Reactions weren't searched for and no barrier was calculated, so a member with no remark on a lower product may be only metastable too. Members can also differ in their cell, as each one's coverage shows, and unlike surfaces in their slab's thickness and in how fully they're ended."], "members": [{"member": "H2O", "note": "0.8 per nm²; O bonded to the surface's La at 2.66 Å, hydrogen-bonded", "r²SCAN+rVV10": -0.7, "rev-vdW-DF2": -0.61, "RPBE-D3": -0.5, "HSE06-D3": -0.7, "ωB97M-V": -0.66}, {"member": "H2O2", "note": "0.8 per nm²; O bonded to the surface's La at 2.71 Å, hydrogen-bonded; the search also met a lower product of a reaction, at -1.84 eV in r²SCAN+rVV10", "r²SCAN+rVV10": -1.02, "rev-vdW-DF2": -0.86, "RPBE-D3": -0.62, "HSE06-D3": -0.94, "ωB97M-V": -0.88}, {"member": "O2", "note": "0.8 per nm²; O bonded to the surface's La at 3.01 Å; its class is unchecked against measurements", "r²SCAN+rVV10": -0.17, "rev-vdW-DF2": -0.12, "RPBE-D3": -0.07, "HSE06-D3": -0.14, "ωB97M-V": -0.15}, {"member": "O3", "note": "0.8 per nm²; O bonded to the surface's La at 2.71 Å", "r²SCAN+rVV10": -1.28, "rev-vdW-DF2": -0.92, "RPBE-D3": -0.53, "HSE06-D3": -1.05, "ωB97M-V": -0.95}, {"member": "N2O", "note": "0.8 per nm²; O bonded to the surface's La at 2.98 Å", "r²SCAN+rVV10": -0.34, "rev-vdW-DF2": -0.25, "RPBE-D3": -0.19, "HSE06-D3": -0.34, "ωB97M-V": -0.35}, {"member": "CO2", "note": "0.8 per nm²; O bonded to the surface's La at 2.59 Å, with 1 La–O bond of the slab opened", "r²SCAN+rVV10": -1.43, "rev-vdW-DF2": -1.09, "RPBE-D3": -0.56, "HSE06-D3": -1.51, "ωB97M-V": -1.44}], "agreement": {"margin": 0.05, "all methods": {"on_each_member's_sign": {"agree": 6, "disagree": 0}, "on_each_pair's_order": {"agree": 11, "disagree": 2, "too_close_to_tell": 2}}, "rev-vdW-DF2 against r²SCAN+rVV10": {"on_each_member's_sign": {"agree": 6, "disagree": 0}, "on_each_pair's_order": {"agree": 15, "disagree": 0}, "mean_difference": 0.182, "mean_absolute_difference_as_percent_of_the_mean_size": 22.1, "mean_absolute_difference_in_changes_between_members_as_percent_of_their_mean_size": 25.1}, "RPBE-D3 against r²SCAN+rVV10": {"on_each_member's_sign": {"agree": 6, "disagree": 0}, "on_each_pair's_order": {"agree": 11, "disagree": 2, "too_close_to_tell": 2}, "mean_difference": 0.412, "mean_absolute_difference_as_percent_of_the_mean_size": 50.0, "mean_absolute_difference_in_changes_between_members_as_percent_of_their_mean_size": 62.0}, "HSE06-D3 against r²SCAN+rVV10": {"on_each_member's_sign": {"agree": 6, "disagree": 0}, "on_each_pair's_order": {"agree": 15, "disagree": 0}, "mean_difference": 0.0433, "mean_absolute_difference_as_percent_of_the_mean_size": 8.5, "mean_absolute_difference_in_changes_between_members_as_percent_of_their_mean_size": 19.3}, "ωB97M-V against r²SCAN+rVV10": {"on_each_member's_sign": {"agree": 6, "disagree": 0}, "on_each_pair's_order": {"agree": 15, "disagree": 0}, "mean_difference": 0.085, "mean_absolute_difference_as_percent_of_the_mean_size": 11.1, "mean_absolute_difference_in_changes_between_members_as_percent_of_their_mean_size": 23.0}}}]}